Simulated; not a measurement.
{"formula": "Fr3P", "space_group": "P6_3/mmc", "property": "relaxed structure and formation energy", "method": {"name": "r²SCAN+rVV10", "program": "our DFT code", "known_error": "On compounds with a large volume per atom in our tests, it missed measured formation enthalpies by 0.06 eV per atom and volumes by 1.7% on average."}, "notes": ["The values with spin–orbit coupling rest on a further run, with no atom moved. All the others leave it out. In our tests on six compounds, our DFT code and VASP differed by 0.01 eV per atom on average in the coupling's effect on the formation energy.", "The hull is built from a list of measured and predicted phases of these elements, in the same method. Most of those were relaxed by a learned potential and then loosely by DFT, which in a few left the potential's cell as it was.", "A label such as Fr1 counts that element's sites, in the structure's order.", "Nearly all the compounds of Fr from which the hull is built are copies of like elements' compounds, so a missing competing phase is likelier than usual.", "Francium has no stable isotope, so this crystal is radioactive."], "caution": "Some of these results are doubtful; see the notes after them.", "values": {"formation_energy_eV_per_atom": -0.25, "energy_above_hull_meV_per_atom": 26, "band_gap_eV": 0.0, "states_at_fermi_level_per_eV_per_atom": null, "unenhanced_sommerfeld_coefficient_mJ_per_K2_per_mol_of_atoms": null, "density_g_per_cm3": 6.05, "volume_Å3_per_atom": 48.01, "magnetic_order": "none", "formation_energy_with_spin_orbit_eV_per_atom": -0.263, "band_gap_with_spin_orbit_eV": 0.0, "states_at_fermi_level_with_spin_orbit_per_eV_per_atom": null, "dimensions_of_bonding": 3, "is_polar": false, "nearest_neighbours_Å": {"Fr–P": 3.63}, "neighbours": {"Fr1": "3 P at 3.63 Å [FrP₃ trigonal plane]", "Fr2": "4 P (1 at 3.69 and 3 at 4.11 Å) and 7 Fr (1 at 3.85, 3 at 4.03 and 3 at 4.11 Å) [FrP₄ tetrahedron, uneven bonds, angles 100 to 118°]", "P": "11 Fr (3 at 3.63, 2 at 3.69 and 6 at 4.11 Å)"}, "lowest_mixture_of_other_formulas": [{"formula": "Fr4P3", "space_group": "Cmcm", "share_of_atoms": 0.583, "formation_energy_eV_per_atom": -0.473, "structure_is_by_analogy": true}, {"formula": "Fr", "share_of_atoms": 0.417}], "energy_above_that_mixture_meV_per_atom": 26}, "structure": {"cell": {"a": 6.282, "c": 11.236}, "sites": [["Fr", "2b", 0, 0, 0.25], ["Fr", "4f", "1/3", "2/3", 0.5786], ["P", "2c", "1/3", "2/3", 0.25]], "relaxed_in": "r²SCAN+rVV10", "before_relaxation": {"source": "a guess, made by putting other elements into another crystal's structure, with its cell estimated from like compounds, by learned potentials and a fit to DFT's volumes", "space_group": "P6_3/mmc", "cell": {"a": 6.402, "c": 11.338}, "sites": [["Fr", "2b", 0, 0, 0.25], ["Fr", "4f", "1/3", "2/3", 0.5789], ["P", "2c", "1/3", "2/3", 0.25]]}}, "notes_on_the_results": {"notes": ["DFT reaches this structure both by itself and after a learned potential has taken the relaxation's first steps. No distortion of lower symmetry was looked for, except any that an order of spins or orbitals brings, so the crystal may be unstable against one.", "The strongest bonds, judged by their lengths, form a three-dimensional network, which would be layers without the Fr–P bonds of 4.11 Å or more.", "The formation energy is relative to bcc Fr (a calculated form, as the solid has never been made) and black P (measured enthalpies usually start from red P or else from white P, which lies higher).", "Another structure of this formula, one built by analogy with a form of Cs₃As, in space group P6_3cm, lies 19 meV per atom below the crystal. That structure has a formation energy of −0.269 eV per atom and 46.7 Å³ per atom, and is listed with 24 atoms in its primitive cell. On its own mesh of k-points, that structure's gap is zero in r²SCAN+rVV10.", "The relaxed crystal is itself among the listed phases, one built by analogy with a form of K₃P.", "No moments survive from a start with parallel spins.", "It has no gap, as the valence and conduction bands overlap, by at least 0.18 eV.", "With spin–orbit coupling it has no gap, as the valence and conduction bands overlap by at least 0.29 eV. Without it there is none, as they overlap by at least 0.18 eV. The two overlaps come from different k-points, so a change in them needn't all be the coupling's.", "Its bands, in r²SCAN+rVV10, touch or overlap only slightly, and that functional can close a real gap.", "No value is given for the states at the Fermi level or the Sommerfeld coefficient, since the states vary too steeply with energy there for an average to describe them."]}, "run_times": {"relaxation_and_ground_state": ["The learned potential PET-MAD, first guess at the structure, which DFT may not use (8 atoms): 13 s on 4 vCPUs (Intel Xeon).", "Our DFT code, r²SCAN+rVV10 single point, 4 runs (8 atoms): from 32 s (144 k-points, light settings) to 82 s (32 k-points, spin-polarised) on 4 vCPUs (Intel Xeon), summing to 4.3 min.", "Our DFT code, r²SCAN+rVV10 relaxation, 2 runs (8 atoms): 32 s (320 k-points, 2 steps) and 2.4 min (144 k-points, 8 steps) on 16 vCPUs (Intel Xeon).", "Our DFT code, r²SCAN+rVV10 relaxation (8 atoms, 75 k-points, 4 steps): 2.1 min on 4 vCPUs (Intel Xeon).", "Our DFT code, r²SCAN+rVV10 single point with band energies, 2 runs (8 atoms, 196 k-points): 18 s (bands at 84 k-points) and 42 s (bands at 170 k-points) on 16 vCPUs (Intel Xeon).", "Our DFT code, r²SCAN+rVV10 single point with band energies, 2 runs (8 atoms, 196 k-points): 54 s (bands at 10 k-points) and 65 s (bands at 26 k-points) on 4 vCPUs (Intel Xeon).", "Our DFT code, r²SCAN+rVV10 single point with density of states (8 atoms, 75 k-points, 600-point k-mesh for the density of states): 15 s on 16 vCPUs (Intel Xeon).", "Our DFT code, r²SCAN+rVV10+SOC single point with density of states (8 atoms, 75 k-points, 600-point k-mesh for the density of states): 3.0 min on 16 vCPUs (Intel Xeon).", "Our DFT code, r²SCAN+rVV10+SOC single point with band energies (8 atoms, 75 k-points, bands at 11 k-points): 80 s on 16 vCPUs (Intel Xeon).", "Together these used 2.9 vCPU-hours."]}}